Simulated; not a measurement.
{"formula": "Hf3Mn8In", "space_group": "P3m1", "property": "altermagnetism and spin splitting", "method": {"name": "r²SCAN", "program": "dft", "known_error": "Its classing of a given order agreed with a second analysis for all 137 antiferromagnets in our tests, so it is as sure as the calculated order and structure."}, "notes": ["The values leave out spin–orbit coupling.", "The remaining notes are on the crystal's structure and ground state.", "A non-collinear magnetic order, of which none was calculated, may be lower.", "r²SCAN can give a metal moments that are too large, or that the real one lacks, and can choose the wrong order.", "r²SCAN's large moments on Mn made several metals' volumes over 5% too large in our tests."], "caution": "The crystal's structure or ground state is in some doubt; see the notes after the results.", "structure": {"cell": {"a": 5.17, "c": 8.257}, "sites": [["Hf", "1a", 0, 0, 0], ["Hf", "1a", 0, 0, 0.3586], ["Hf", "1b", "1/3", "2/3", 0.5026], ["Mn", "1c", "2/3", "1/3", 0.429], ["Mn", "1c", "2/3", "1/3", 0.932], ["Mn", "3d", 0.4963, 0.5037, 0.1856], ["Mn", "3d", 0.8381, 0.1619, 0.6776], ["In", "1b", "1/3", "2/3", 0.8716]], "relaxed_in": "r²SCAN", "starting_structure": "a guess, made by putting other elements into a structure that a learned potential had relaxed, and scaling its cell"}, "values": {"is_altermagnet": false, "largest_spin_moment_within_a_sphere_μB": 3.36}, "ground_state": {"method": "r²SCAN", "program": "dft", "energy_above_hull_meV_per_atom": 13, "magnetic_order": "antiferromagnetic"}, "notes_on_the_results": {"notes": ["In the calculated order, spins are opposed in 2/3 of the Mn4–Mn4 pairs at 2.51 Å and in all of the Mn1–Mn3 pairs at 2.52 Å. An element's sites are numbered as they come in the structure. The real crystal's pattern can be another.", "It isn't an altermagnet, since a translation takes one spin's atoms to the other's, which makes the two spins' bands the same at every k-point. None of the orders that were searched is one.", "The remaining notes are on the crystal's structure and ground state.", "In its magnetic order, a distortion strains the crystal by up to 1.3% and shifts atoms by up to 0.07 Å, which is averaged out in the structure that is given."]}}